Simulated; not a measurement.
{"subject": "Diffusion of N along the coincidence interface of Ir(111) with O-terminated α-quartz SiO2(0001)", "series": ["Solutes and the host's own atoms diffusing along the coincidence interface of Ir(111) with O-terminated α-quartz SiO2(0001), in which the moving element changes", "Diffusion of N along interfaces of Ir (fcc), in which the liner or cap changes"], "method": "Plane-wave PAW r²SCAN, at a cutoff of 570 eV, with no spin–orbit coupling, zero-point energy, tunnelling or entropy. The periodic cell has 146 sites and one defect, 9.8 Å from its images. Its size is fixed, as are the atoms at its second interface, 12.7 Å away through the Ir and 11.2 Å on the other side. The perfect crystal's cell has 108 sites, and meshes that are about as dense. A learned potential proposed the defect's forms and the hops between them, some of several atoms at once, from 4.5 Å into the Ir, where heights are negative, to 1.0 Å beyond the interface. The guest wasn't tried on the sites of the SiO2 or inside that, where it may lie lower. An optimiser of ours then relaxed on r²SCAN's forces the forms that might be lowest, and the forms and saddles of the lowest routes, aiming at 0.03 eV/Å, on 6 k-points and with a Gaussian smearing of 0.25 eV. Those runs had no spin. For some lesser hop it found only a path that stays under the route's top, and no saddle. Hops in which atoms pass from site to site in a ring round the cell were left out. Each relaxed hop was traced from end to end, in steps that move no atom by more than about 1 Å, so a short one may have no points but its ends and its top. No frequencies were calculated. Each energy is a single point on 31 k-points, with a search for lower electronic states, extrapolated from a smearing of 0.15 eV. There the program solves a few k-points and interpolates to the rest, and the search's trials take a coarser mesh. The other methods are such single points on r²SCAN's deciding structures, on 31 k-points, scaled to their own volume of Ir: PBEsol (510 eV, lengths × 0.9959) and RPBE (510 eV, lengths × 1.011). Lengths, charges and moments are r²SCAN's. A route is a chain of hops that carries N on without end, at least partly along the named direction, and its migration barrier is its highest point over that defect's lowest form. Each activation energy counts from the lowest state in its own cell, so where the interface binds the mover it can have a higher one than the crystal and still carry more. An activation energy adds the cost of forming that defect from the lowest state of N in the same cell, with the host's atoms taken from or given to the perfect crystal. N was made to travel only as an interstitial.", "known_errors": "In random cases without a gap, a second search, twice as hard and on another potential, changed the easiest direction's value by 0.03 eV on average (2% of the mean value), and by over 0.1 eV in 4 of 32, and the other direction's by 0.02 eV on average (1% of the mean value), and by over 0.1 eV in 3 of 32. In tests, mostly of metals' grain boundaries, a new search in a cell of about twice the area changed the easiest direction's value by 0.15 eV on average (8% of the mean value), and by over 0.1 eV in 7 of 12, and the other direction's by 0.13 eV on average (6% of the mean value), and by over 0.1 eV in 3 of 11. One ordered boundary or interface at 0 K isn't a real one, which is more disordered and has many routes.", "lab_check": "This sort missed its lab check, of activation energies along wires' interfaces. Differences between liners or caps were off by 0.39 eV, or 128% of their measured size. Real liners and caps are often amorphous, and ours are crystals.", "clean_interface": {"method": "r²SCAN", "surface_cells_of_wire_and_partner": [13, 4], "angle_between_their_shortest_lattice_vectors_deg": 13.9, "wire_strain_percent": 0, "partner_principal_strains_percent": [-0.4, -0.4], "wire_thickness_A": 12.7, "partner_thickness_A": 11.1, "wire_atoms_in_a_full_layer": 13, "wire_atoms_added_at_the_interface": 0, "wires_outer_layers": [{"atoms": 13, "spacing_from_the_partners_first_layer_A": 1.86}], "pairs_across_the_interface": {"Ir-O": {"shortest_A": 1.94, "within_2.48_A": {"pairs_per_nm2": 14.4, "mean_A": 2.1}}, "Ir-Si": {"shortest_A": 3.01, "within_3.02_A": {"pairs_per_nm2": 1.2, "mean_A": 3.01}}}, "work_of_parting_one_layer_within_the_wire_J_m2": 5.17, "partner": "Every layer of it has distorted, by 0.25 to 0.74 Å.", "found_by": "learned potentials' searches over translations and the number of the wire's atoms, with the lowest forms relaxed in r²SCAN. The orientation and termination were chosen, and the interface was kept sharp."}, "in_the_perfect_crystal": [{"defect": "N on a site", "searched": {"PET-MAD": {"starts": 5, "forms": 1}, "r²SCAN": {"forms": 1}}, "forms": [{"form": "A", "N": {"neighbours_A": {"Ir": [1.96, 1.96, 1.96]}, "next_atom_beyond_those_A": 2.94, "Voronoi_volume_A3": 13.2, "from_the_nearest_Ir_site_A": 1.08, "Bader_charge_e": -0.76}, "over_the_lowest_form_eV": {"r²SCAN": 0.0}}], "lowest_form_over_the_lowest_state_of_N_here_eV": {"r²SCAN": 0.93, "PBEsol": 0.96, "RPBE": 0.81}}, {"defect": "N as an interstitial", "searched": {"PET-MAD": {"starts": 23, "forms": 2, "paths": 8}, "r²SCAN": {"forms": 2, "paths": 1}}, "forms": [{"form": "A", "N": {"neighbours_A": {"Ir": [1.9, 1.9, 1.9, 1.9]}, "next_atom_beyond_those_A": 3.2, "Voronoi_volume_A3": 10.3, "Bader_charge_e": -0.93}, "over_the_lowest_form_eV": {"r²SCAN": 0.0}}, {"form": "B", "N": {"neighbours_A": {"Ir": [2.04, 2.04, 2.04, 2.04, 2.04, 2.04]}, "next_atom_beyond_those_A": 3.37, "Voronoi_volume_A3": 8.5, "Bader_charge_e": -1.0}, "over_the_lowest_form_eV": {"r²SCAN": 1.35}}], "lowest_form_over_the_lowest_state_of_N_here_eV": {"r²SCAN": 0.0, "PBEsol": 0.0, "RPBE": 0.0}, "main_hops": [{"hop": 1, "between_forms": ["A", "B"], "atoms_that_move_A": [["N", 1.67]], "N_at_the_top": {"neighbours_A": {"Ir": [1.84, 1.84, 1.89]}, "next_atom_beyond_those_A": 2.37, "Voronoi_volume_A3": 9.4, "Bader_charge_e": -0.89}, "top_over_its_two_ends_eV": {"r²SCAN": [2.26, 0.91]}, "top_over_the_lowest_form_eV": {"r²SCAN": 2.26}}], "lowest_route_in_any_direction": {"hops_in_a_repeat": 2, "repeat_A": 2.72, "highest_hop": 1, "migration_barrier_eV": {"r²SCAN": 2.26, "PBEsol": 2.11, "RPBE": 2.01}}}], "at_the_interface": [{"defect": "N on a site", "searched": {"PET-MAD": {"starts": 42, "forms": 31}, "r²SCAN": {"forms": 6}}, "forms": [{"form": "A", "N": {"height_A": -0.13, "neighbours_A": {"Ir": [1.76, 1.92]}, "next_atom_beyond_those_A": 2.42, "Voronoi_volume_A3": 13.8, "from_the_nearest_Ir_site_A": 1.63, "Bader_charge_e": -0.65}, "over_the_lowest_form_eV": {"r²SCAN": 0.0}}], "lowest_form_over_the_lowest_state_of_N_here_eV": {"r²SCAN": 0.67, "PBEsol": 0.63, "RPBE": 0.32}}, {"defect": "N as an interstitial", "searched": {"PET-MAD": {"starts": 223, "forms": 148, "paths": 505}, "r²SCAN": {"forms": 18, "paths": 9, "further_tops_looked_at": 24}}, "forms": [{"form": "A", "N": {"height_A": -0.11, "neighbours_A": {"Ir": [1.84, 1.92, 1.94]}, "next_atom_beyond_those_A": 2.62, "Voronoi_volume_A3": 12.0, "Bader_charge_e": -0.8}, "atoms_between_sites": ["Ir", "N"], "over_the_lowest_form_eV": {"r²SCAN": 0.0}}, {"form": "B", "N": {"height_A": -0.03, "neighbours_A": {"Ir": [1.84, 1.92, 1.95]}, "next_atom_beyond_those_A": 2.6, "Voronoi_volume_A3": 11.8, "Bader_charge_e": -0.79}, "atoms_between_sites": ["Ir", "N"], "over_the_lowest_form_eV": {"r²SCAN": 0.09}}, {"form": "C", "N": {"height_A": -0.11, "neighbours_A": {"Ir": [1.86, 1.91, 1.95]}, "next_atom_beyond_those_A": 2.55, "Voronoi_volume_A3": 12.3, "Bader_charge_e": -0.8}, "atoms_between_sites": ["N", "O"], "over_the_lowest_form_eV": {"r²SCAN": 0.49}}, {"form": "D", "N": {"height_A": 0.28, "neighbours_A": {"O": [1.34]}, "next_atom_beyond_those_A": 2.01, "Voronoi_volume_A3": 9.7, "Bader_charge_e": -0.37}, "atoms_between_sites": ["N", "O", "O", "O", "O"], "host_atoms_well_off_their_sites": 4, "over_the_lowest_form_eV": {"r²SCAN": 0.83}}, {"form": "E", "N": {"height_A": 0.25, "neighbours_A": {"O": [1.35]}, "next_atom_beyond_those_A": 1.96, "Voronoi_volume_A3": 9.3, "Bader_charge_e": -0.38}, "atoms_between_sites": ["N", "O", "O", "O"], "host_atoms_well_off_their_sites": 3, "over_the_lowest_form_eV": {"r²SCAN": 0.84}}, {"form": "F", "N": {"height_A": -0.99, "neighbours_A": {"Ir": [1.88, 1.96, 1.97, 2.12]}, "next_atom_beyond_those_A": 2.73, "Voronoi_volume_A3": 10.9, "Bader_charge_e": -0.88}, "atoms_between_sites": ["Ir", "N", "O"], "host_atoms_well_off_their_sites": 2, "over_the_lowest_form_eV": {"r²SCAN": 0.98}}, {"form": "G", "N": {"height_A": 0.06, "neighbours_A": {"Ir": [1.82, 1.98, 2.0]}, "next_atom_beyond_those_A": 2.39, "Voronoi_volume_A3": 12.5, "Bader_charge_e": -0.75}, "over_the_lowest_form_eV": {"r²SCAN": 1.5}}, {"form": "H", "N": {"height_A": -1.12, "neighbours_A": {"Ir": [1.94, 1.97, 2.03, 2.06]}, "next_atom_beyond_those_A": 2.5, "Voronoi_volume_A3": 10.4, "Bader_charge_e": -0.88}, "atoms_between_sites": ["Ir", "N"], "host_atoms_well_off_their_sites": 1, "over_the_lowest_form_eV": {"r²SCAN": 1.51}}], "lowest_form_over_the_lowest_state_of_N_here_eV": {"r²SCAN": 0.0, "PBEsol": 0.0, "RPBE": 0.0}, "main_hops": [{"hop": 1, "between_forms": ["G", "C"], "atoms_that_move_A": [["N", 1.46]], "N_at_the_top": {"height_A": 0.25, "neighbours_A": {"Ir": [1.81, 1.91]}, "next_atom_beyond_those_A": 2.55, "Voronoi_volume_A3": 13.0, "Bader_charge_e": -0.68}, "top_over_its_two_ends_eV": {"r²SCAN": [0.05, 1.06]}, "top_over_the_lowest_form_eV": {"r²SCAN": 1.55}}, {"hop": 2, "between_forms": ["G", "E"], "atoms_that_move_A": [["N", 2.44], ["O", 1.1], ["O", 0.85]], "N_at_the_top": {"height_A": 0.32, "neighbours_A": {"Ir": [1.81, 1.91]}, "next_atom_beyond_those_A": 2.59, "Voronoi_volume_A3": 13.6, "Bader_charge_e": -0.67}, "top_over_its_two_ends_eV": {"r²SCAN": [0.07, 0.73]}, "top_over_the_lowest_form_eV": {"r²SCAN": 1.57}}, {"hop": 3, "between_forms": ["D", "A"], "atoms_that_move_A": [["N", 3.12], ["Ir", 0.92], ["O", 0.92], ["O", 0.91]], "N_at_the_top": {"height_A": 0.38, "neighbours_A": {"Ir": [1.84, 1.88]}, "next_atom_beyond_those_A": 2.59, "Voronoi_volume_A3": 14.4, "Bader_charge_e": -0.65}, "top_over_its_two_ends_eV": {"r²SCAN": [0.81, 1.64]}, "top_over_the_lowest_form_eV": {"r²SCAN": 1.64}}, {"hop": 4, "between_forms": ["H", "F"], "atoms_that_move_A": [["N", 1.33]], "N_at_the_top": {"height_A": -1.09, "neighbours_A": {"Ir": [1.88, 1.94, 2.11, 2.2]}, "next_atom_beyond_those_A": 2.57, "Voronoi_volume_A3": 10.7, "Bader_charge_e": -0.85}, "top_over_its_two_ends_eV": {"r²SCAN": [0.23, 0.76]}, "top_over_the_lowest_form_eV": {"r²SCAN": 1.74}}], "lowest_route_along_[-101]": {"hops_in_a_repeat": 9, "repeat_A": {"[-101]": 6.8, "[1-21]": 7.06}, "highest_hop": 4, "migration_barrier_eV": {"r²SCAN": 1.74, "PBEsol": 1.81, "RPBE": 1.66}}, "lowest_route_along_[1-21]": {"hops_in_a_repeat": 9, "repeat_A": {"[-101]": 6.8, "[1-21]": 7.06}, "highest_hop": 4, "migration_barrier_eV": {"r²SCAN": 1.74, "PBEsol": 1.81, "RPBE": 1.66}}}], "result": {"in the perfect crystal": {"carried_in_r²SCAN_by": "N as an interstitial", "activation_energy_eV": {"r²SCAN": 2.26, "PBEsol": 2.11, "RPBE": 2.01}}, "along [-101]": {"carried_in_r²SCAN_by": "N as an interstitial", "activation_energy_eV": {"r²SCAN": 1.74, "PBEsol": 1.81, "RPBE": 1.66}}, "along [1-21]": {"carried_in_r²SCAN_by": "N as an interstitial", "activation_energy_eV": {"r²SCAN": 1.74, "PBEsol": 1.81, "RPBE": 1.66}}, "segregation_energy_eV_negative_if_bound": {"r²SCAN": -2.13, "PBEsol": -2.12, "RPBE": -1.89}, "easiest_top_over_the_lowest_state_in_the_perfect_crystal_eV": {"r²SCAN": -0.38, "PBEsol": -0.32, "RPBE": -0.23}, "easiest_direction_less_the_perfect_crystal_eV": {"r²SCAN": -0.52, "PBEsol": -0.3, "RPBE": -0.35}, "agreement": "The methods agree on the sign. In r²SCAN, PBEsol and RPBE the activation energy is lower along the interface. They span 0.22 eV, or 42% of the largest.", "with_the_segregation_energy_counted": {"about": "That difference plus the segregation energy is the change in the activation energy of the flux of N, while it's dilute and in equilibrium with the perfect crystal. A strongly bound one soon fills its sites, and then gains less.", "easiest_direction_less_the_perfect_crystal_eV": {"r²SCAN": -2.65, "PBEsol": -2.42, "RPBE": -2.23}, "agreement": "The methods agree on the sign. In r²SCAN, PBEsol and RPBE that flux has a lower activation energy along the interface. They span 0.42 eV, or 16% of the largest."}, "log10_rates": {"about": "The common logarithm of (kT/h) exp(−E/kT), per second, with that activation energy as E. The prefactor is assumed, and entropies and correlation are left out, so it may be off by a few powers of ten.", "at_100_C": {"easiest direction": {"r²SCAN": -10.6, "PBEsol": -11.6, "RPBE": -9.5, "spread": 2.1}, "perfect crystal": {"r²SCAN": -17.6, "PBEsol": -15.6, "RPBE": -14.3, "spread": 3.3}}, "at_400_C": {"easiest direction": {"r²SCAN": 0.1, "PBEsol": -0.4, "RPBE": 0.7, "spread": 1.1}, "perfect crystal": {"r²SCAN": -3.8, "PBEsol": -2.7, "RPBE": -1.9, "spread": 1.9}}}}, "structures": {"of": "N as an interstitial, at the interface, relaxed in r²SCAN", "cell_A": [[9.5154, 2.3545, 0.0], [-6.7967, 7.0634, 0.0], [0.8996, 0.0481, 23.8872]], "interface_at_z_A": 11.94, "symbols": "Ir Ir Ir Ir Ir Ir Ir Ir Ir Ir Ir Ir Ir Si Si Si Si O O O O O O O O Ir Ir Ir Ir Ir Ir Ir Ir Ir Ir Ir Ir Ir Ir Ir Ir Ir Ir Ir Ir Ir Ir Ir Ir Ir Ir Ir Ir Ir Ir Ir Ir Ir Ir Ir Ir Ir Ir Ir Ir Ir Ir Ir Ir Ir Ir Ir Ir Ir Ir Ir Ir Ir Ir Ir Ir Ir Ir Ir Ir Ir Ir Ir Ir Ir O O O O O O O O Si Si Si Si O O O O O O O O Si Si Si Si O O O O O O O O Si Si Si Si O O O O O O O O Si Si Si Si O O O O O O O O N", "lowest_form_A": [[-5.23, 6.78, 23.82], [-0.68, 2.0, 0.01], [-2.09, 4.31, 0.05], [-2.53, 6.75, 23.87], [1.99, 2.03, 0.01], [0.62, 4.4, 0.06], [-0.79, 6.67, 0.04], [4.71, 2.02, 0.02], [4.2, 4.46, 23.78], [2.86, 6.81, 23.87], [7.37, 2.01, 0.01], [6.94, 4.45, 23.86], [4.71, 6.74, 0.04], [6.92, 3.02, 21.11], [3.66, 5.94, 20.97], [1.98, 1.24, 21.06], [-1.11, 5.53, 21.12], [6.95, 1.86, 22.28], [3.87, 4.54, 21.79], [-5.1, 6.9, 21.82], [-1.07, 4.18, 21.99], [-1.36, 6.79, 22.16], [1.69, 2.42, 22.22], [2.85, 6.95, 21.95], [6.92, 4.42, 21.89], [-4.82, 5.97, 2.14], [0.63, 1.24, 2.19], [-0.73, 3.59, 2.2], [-2.11, 5.94, 2.21], [3.34, 1.26, 2.14], [2.01, 3.61, 2.18], [0.63, 5.97, 2.12], [-0.74, 8.31, 2.23], [4.69, 3.61, 2.12], [3.33, 5.96, 2.15], [1.99, 8.32, 2.11], [7.43, 3.61, 2.12], [6.04, 5.94, 2.17], [-3.46, 5.18, 4.38], [-4.82, 7.52, 4.37], [0.63, 2.81, 4.39], [-0.74, 5.16, 4.37], [-2.1, 7.52, 4.41], [3.34, 2.81, 4.37], [1.98, 5.16, 4.39], [0.62, 7.52, 4.38], [6.05, 2.81, 4.38], [4.69, 5.16, 4.38], [3.35, 7.51, 4.4], [8.78, 2.81, 4.36], [-2.1, 2.81, 4.36], [-2.1, 4.38, 6.61], [-3.46, 6.74, 6.63], [1.98, 2.04, 6.62], [0.63, 4.4, 6.6], [-0.73, 6.74, 6.6], [4.7, 2.03, 6.61], [3.34, 4.38, 6.62], [1.99, 6.74, 6.58], [7.41, 2.04, 6.61], [6.05, 4.39, 6.59], [4.7, 6.75, 6.61], [-6.19, 6.75, 6.58], [-0.74, 2.03, 6.61], [-0.76, 3.61, 8.79], [-2.11, 5.95, 8.84], [3.32, 1.25, 8.88], [1.96, 3.6, 8.89], [0.65, 5.96, 8.82], [-0.74, 8.27, 8.85], [4.68, 3.59, 8.82], [3.34, 5.92, 8.87], [1.97, 8.28, 8.83], [7.42, 3.6, 8.8], [6.07, 5.95, 8.79], [-4.83, 5.96, 8.78], [0.6, 1.27, 8.78], [0.49, 2.82, 11.0], [-0.67, 5.22, 10.96], [-2.1, 7.58, 11.03], [3.35, 2.83, 11.03], [1.98, 5.17, 11.03], [0.63, 7.53, 11.04], [6.08, 2.81, 10.93], [4.84, 5.14, 10.99], [3.36, 7.5, 10.95], [8.77, 2.78, 10.94], [-2.11, 2.47, 11.88], [-3.58, 5.28, 11.02], [1.89, 0.53, 10.97], [-2.12, 7.59, 13.0], [1.99, 5.19, 12.98], [0.38, 0.23, 12.67], [5.66, 5.17, 12.93], [0.7, 7.5, 13.02], [3.4, 2.83, 12.99], [4.79, 7.63, 12.78], [-0.37, 2.7, 12.96], [1.01, 6.14, 13.85], [4.38, 1.88, 13.86], [5.39, 6.54, 13.84], [-0.06, 1.31, 13.82], [5.72, 2.7, 14.28], [1.77, 6.52, 15.23], [1.2, 1.7, 14.7], [-2.87, 4.84, 14.61], [-0.33, 5.33, 14.27], [3.7, 1.44, 15.27], [4.32, 6.02, 14.89], [8.26, 3.1, 14.71], [6.82, 2.86, 15.45], [3.11, 5.98, 15.92], [2.22, 1.21, 15.83], [-1.46, 5.11, 15.38], [6.79, 1.55, 16.37], [2.94, 4.46, 16.44], [-4.87, 6.73, 16.2], [-1.22, 3.78, 16.27], [-1.45, 6.36, 16.42], [1.94, 2.11, 17.14], [3.48, 6.94, 17.15], [6.57, 4.15, 16.4], [-0.65, 7.46, 17.31], [2.43, 3.55, 17.68], [3.99, 8.41, 17.52], [7.41, 5.23, 17.29], [-1.74, 8.09, 18.34], [1.2, 4.29, 18.42], [2.74, 9.28, 18.04], [6.36, 6.12, 18.14], [0.59, 6.81, 18.12], [3.67, 3.27, 18.67], [-4.41, 5.98, 18.68], [-1.1, 2.19, 18.33], [1.22, 5.74, 19.15], [4.45, 2.08, 19.41], [-3.54, 4.79, 19.33], [9.18, 3.37, 19.1], [5.65, 2.8, 20.18], [2.75, 5.94, 19.62], [0.98, 1.57, 19.84], [-2.21, 5.45, 19.95], [0.33, 5.76, 20.48], [3.48, 1.35, 20.48], [5.14, 6.44, 20.51], [8.23, 2.74, 20.23], [-2.06, 4.38, 11.83]], "top_of_the_easiest_route_A": [[-5.23, 6.78, 23.82], [-0.68, 2.0, 0.01], [-2.09, 4.31, 0.05], [-2.53, 6.75, 23.87], [1.99, 2.03, 0.01], [0.62, 4.4, 0.06], [-0.79, 6.67, 0.04], [4.71, 2.02, 0.02], [4.2, 4.46, 23.78], [2.86, 6.81, 23.87], [7.37, 2.01, 0.01], [6.94, 4.45, 23.86], [4.71, 6.74, 0.04], [6.92, 3.02, 21.11], [3.66, 5.94, 20.97], [1.98, 1.24, 21.06], [-1.11, 5.53, 21.12], [6.95, 1.86, 22.28], [3.87, 4.54, 21.79], [-5.1, 6.9, 21.82], [-1.07, 4.18, 21.99], [-1.36, 6.79, 22.16], [1.69, 2.42, 22.22], [2.85, 6.95, 21.95], [6.92, 4.42, 21.89], [-4.8, 5.97, 2.13], [0.64, 1.23, 2.2], [-0.72, 3.58, 2.2], [-2.1, 5.94, 2.21], [3.35, 1.26, 2.14], [2.02, 3.61, 2.18], [0.64, 5.97, 2.12], [-0.72, 8.3, 2.22], [4.7, 3.61, 2.12], [3.35, 5.97, 2.15], [2.0, 8.32, 2.11], [7.44, 3.61, 2.11], [6.06, 5.94, 2.18], [-3.43, 5.17, 4.39], [-4.79, 7.51, 4.38], [0.66, 2.81, 4.4], [-0.71, 5.16, 4.36], [-2.06, 7.52, 4.4], [3.37, 2.8, 4.38], [2.02, 5.17, 4.37], [0.66, 7.51, 4.37], [6.09, 2.8, 4.38], [4.72, 5.15, 4.4], [3.37, 7.51, 4.39], [8.81, 2.81, 4.37], [-2.07, 2.8, 4.36], [-2.07, 4.39, 6.59], [-3.42, 6.75, 6.61], [2.01, 2.03, 6.65], [0.66, 4.38, 6.59], [-0.69, 6.75, 6.6], [4.73, 2.03, 6.62], [3.39, 4.39, 6.62], [2.02, 6.73, 6.6], [7.46, 2.04, 6.6], [6.1, 4.38, 6.59], [4.75, 6.75, 6.6], [-6.14, 6.74, 6.61], [-0.7, 2.02, 6.62], [-0.69, 3.65, 8.74], [-2.04, 5.97, 8.83], [3.4, 1.27, 8.85], [2.05, 3.62, 8.82], [0.7, 5.95, 8.8], [-0.68, 8.28, 8.85], [4.74, 3.6, 8.83], [3.42, 5.94, 8.86], [2.04, 8.25, 8.84], [7.47, 3.58, 8.79], [6.13, 5.96, 8.8], [-4.77, 5.98, 8.75], [0.66, 1.37, 8.94], [0.88, 3.31, 12.05], [-0.66, 5.1, 10.93], [-2.01, 7.51, 11.04], [3.41, 2.83, 11.02], [2.11, 5.23, 10.99], [0.68, 7.48, 11.04], [6.13, 2.78, 10.94], [4.88, 5.15, 11.0], [3.49, 7.51, 10.98], [8.82, 2.67, 10.99], [-1.96, 2.81, 10.95], [-3.38, 5.2, 10.95], [2.12, 0.43, 10.95], [-2.07, 7.58, 13.02], [1.77, 4.94, 13.03], [-0.21, 0.14, 12.88], [5.68, 5.25, 12.86], [0.7, 7.38, 13.0], [3.4, 2.8, 12.99], [4.84, 7.73, 12.68], [-0.8, 2.72, 13.17], [0.91, 6.06, 13.9], [4.38, 1.85, 13.87], [5.36, 6.57, 13.76], [-0.37, 1.34, 13.94], [5.68, 2.71, 14.34], [1.71, 6.45, 15.24], [1.1, 1.63, 14.57], [-2.97, 4.9, 14.6], [-0.43, 5.3, 14.34], [3.62, 1.41, 15.23], [4.23, 6.09, 14.77], [8.17, 3.19, 15.1], [6.68, 2.86, 15.6], [3.11, 5.97, 15.89], [2.11, 1.21, 15.74], [-1.59, 5.06, 15.43], [6.64, 1.48, 16.42], [2.98, 4.45, 16.41], [-4.94, 6.74, 16.18], [-1.39, 3.69, 16.26], [-1.54, 6.27, 16.51], [1.84, 2.15, 17.02], [3.47, 6.93, 17.12], [6.33, 4.1, 16.6], [-0.73, 7.38, 17.37], [2.42, 3.53, 17.62], [3.96, 8.41, 17.51], [7.29, 5.18, 17.35], [-1.78, 8.01, 18.43], [1.22, 4.28, 18.38], [2.71, 9.26, 18.05], [6.31, 6.12, 18.21], [0.57, 6.79, 18.14], [3.64, 3.2, 18.62], [-4.45, 6.0, 18.68], [-1.15, 2.16, 18.35], [1.22, 5.71, 19.15], [4.44, 2.07, 19.43], [-3.56, 4.83, 19.36], [9.17, 3.36, 19.1], [5.66, 2.82, 20.16], [2.76, 5.93, 19.62], [0.99, 1.56, 19.82], [-2.22, 5.48, 19.96], [0.34, 5.72, 20.48], [3.49, 1.37, 20.53], [5.13, 6.48, 20.56], [8.24, 2.73, 20.26], [0.11, 2.08, 10.85]]}, "notes_on_the_results": {"doubts": ["For N as an interstitial, at the interface: its lowest form also has Ir of the clean cell over 0.7 Å from any site, as when the guest pushes an atom aside or takes its place, or the other material flexes."]}, "run_times": ["search for forms and paths on the learned potential PET-MAD, 24 runs (108 to 147 atoms): 2 to 3,767 s each on 8 vCPUs (AMD EPYC, AMD EPYC 9755, Intel Xeon).", "search for forms and paths on the learned potential PET-MAD, 2 runs (146 to 147 atoms): 27 to 7,874 s each on 16 vCPUs (AMD EPYC, AMD EPYC 9755).", "r²SCAN relaxations of forms, paths and saddles in the DFT code, 54 runs (146 to 147 atoms): 206 to 10,933 s each on 16 vCPUs (AMD EPYC, AMD EPYC 9755, Intel Xeon, Intel Xeon 6975P-C).", "force constants on the learned potential PET-MAD, from which DFT's optimiser starts (146 atoms): 45 s on 8 vCPUs (AMD EPYC 9755).", "r²SCAN relaxations of forms, paths and saddles in the DFT code (146 atoms): 17 s on one H100.", "r²SCAN single point, with a search for lower electronic states, in the DFT code, 17 runs (108 to 147 atoms): 39 to 59 s each on one H100.", "PBEsol stresses of the perfect crystal, for its lattice, in the DFT code (1 atoms): 5 s on 16 vCPUs (AMD EPYC).", "PBEsol single point, with a search for lower electronic states, in the DFT code, 6 runs (108 to 147 atoms): 22 to 33 s each on one H100.", "RPBE stresses of the perfect crystal, for its lattice, in the DFT code (1 atoms): 5 s on 16 vCPUs (AMD EPYC).", "RPBE single point, with a search for lower electronic states, in the DFT code, 6 runs (108 to 147 atoms): 23 to 27 s each on one H100.", "r²SCAN single point, with a search for lower electronic states, in the DFT code, 2 runs (108 to 146 atoms): 48 to 49 s each on one H200.", "PBEsol single point, with a search for lower electronic states, in the DFT code, 2 runs (108 to 146 atoms): 22 s each on one H200.", "RPBE single point, with a search for lower electronic states, in the DFT code, 2 runs (108 to 146 atoms): 22 to 29 s each on one H200.", "r²SCAN relaxations of forms, paths and saddles in the DFT code, 4 runs (108 to 109 atoms): 293 to 2,140 s each on 8 vCPUs (AMD EPYC, Intel Xeon)."]}